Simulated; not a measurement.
{"reaction": "MoOCl3 + Al(N(CH3)2)3 → MoO(N(CH3)2)Cl2 + Al(N(CH3)2)2Cl", "what": "Exchange of ligands in the gas: Cl on Mo changes places with N(CH3)2 on the Al of Al(N(CH3)2)3.", "about": "One reaction of two uncharged molecules in the gas. The first is a precursor for atomic layer or chemical vapour deposition, a fragment of one or the product of its earlier exchanges, and the other a co-reactant, etchant, by-product or radical that it may meet. Such reactions run where doses overlap, and are only analogues of those on a surface. The reaction was listed by rule, so the same pair may react faster in another way, and its molecules may never have been made. Each is taken as a monomer, though some, such as BH3 and many of Al's, dimerise. Formulas show which atoms are joined, and no multiple bonds.", "method": {"program": "PySCF 2.15.1, in Gaussian basis sets with density fitting. Elements beyond Kr have scalar-relativistic core potentials, and lighter ones no relativity.", "search": "The learned potential OrbMol-v2 searched each molecule's shapes, conformers and spins. It sought the path from random guesses with the bonds half made, and by drawing the free molecules together, and followed each saddle down on both sides. Isomers of one complex are taken to interconvert freely.", "structures": "The lowest few forms of each molecule and the lowest path's saddles were relaxed in ωB97X-D3(BJ), in def2-TZVP with def2-SVP on C and H. So were that path's intermediates, and the reactants' complex and the deepest one where the potential binds them by over 34 kJ/mol, in one whole spin. That functional also gave the harmonic vibrations (by finite differences), the dipoles, the Mayer bond orders and the Hirshfeld charges, whose free atoms are spherical, spin-restricted Hartree–Fock ones.", "energies": "Single points on those structures in def2-TZVPD, with no counterpoise correction. ωB97M-V is the main method, and each molecule has the spin that is lowest in it. Open shells are unrestricted, and so is a singlet saddle, pair's complex or molecule with a partly filled d shell, where ωB97X-D3(BJ) finds that lower. Those states were tested for stability only in that functional, from which the others start. The d⁰ molecules of Cr, Ru and Os were tested too, unless a doubt says otherwise, but are taken as open shells only where all four functionals prefer that by 8 kJ/mol or more, since exact exchange favours it. Other singlet molecules are restricted and untested. r²SCAN has no exact exchange, and usually puts barriers too low. Spin–orbit coupling is left out, but for the levels of free O, OH and halogen atoms, which are from separate first-order PBE0 runs in our DFT code.", "thermal_terms": "Ideal gases at 1 bar, of rigid rotors with unscaled harmonic vibrations, each in one conformer. The entropy of modes under about 100 cm⁻¹ is damped by Grimme's formula. All the methods share these terms.", "rates": "Transition-state theory from the free reactants over each saddle, with Eckart's tunnelling. That is in series with their meeting, as hard spheres 5 Å across, and with the products' parting, by detailed balance with such a meeting (or for a single product, with its falling apart at kT/h). They're forward rates, in the limit of high pressure, with any complex in a steady state. An error of 10 kJ/mol changes one eightfold at 300 °C. The shared entropies' error can be tenfold too, and isn't in the spread."}, "known_errors": ["Against measurements on small molecules, ωB97M-V missed three of our five marks. Its reaction enthalpies are off by 7 kJ/mol on average (8%) in 27 cases with no transition metal, which passed, and by 20 (24%) in 14 with one, which missed. Its 16 rates of abstraction are off threefold on average, which passed. Its 12 other rates are off twentyfold, and their changes between like cases by 106%, which missed. The worst are its only two of transition metals: Ti(NMe2)4 with NH3 is ten million times too slow, for no known reason, and Fe(CO)4 with H2, which changes spin, 20,000 times too fast. Its 20 activation energies are off by 7 kJ/mol (42%), which missed. In that order CCSD(T), which lacks that Ti case, is off by 6%, 16%, elevenfold, eightfold and 21%. Four more cases have no calculated rate. Nearly all the rates are of silanes and germanes, and none is of Mo, W, Ru, Rh or Ir, nor of an exchange between centres, a silylation, an addition to an oxo or a transfer of O.", "In 47 random cases with a rate, most of them small, a separate search from other random starts gave one over ten times higher in 1 (2%), by 300,000 times, and over ten times lower in 2.", "DFT refines only the potential's lowest saddle for a stage, unless that fails. "], "molecules": {"MoOCl3": {"spin": "doublet", "reacting_bonds": ["Mo–Cl 2.24 Å, order 1.09"], "charges_e": ["Mo +0.76"], "dipole_D": 0.93, "symmetry_number": 1}, "Al(N(CH3)2)3": {"spin": "singlet", "reacting_bonds": ["Al–N 1.78 Å, order 1.11"], "charges_e": ["Al +0.58"], "dipole_D": 0.0, "symmetry_number": 6}, "MoO(N(CH3)2)Cl2": {"spin": "doublet", "reacting_bonds": ["Mo–N 1.88 Å, order 1.13"], "charges_e": ["Mo +0.73"], "dipole_D": 5.74, "symmetry_number": 1}, "Al(N(CH3)2)2Cl": {"spin": "singlet", "reacting_bonds": ["Al–Cl 2.10 Å, order 1.13"], "charges_e": ["Al +0.57"], "dipole_D": 2.26, "symmetry_number": 2}}, "reaction_enthalpy_at_298_K_kJ_mol": {"ωB97M-V": -86.2, "PW6B95-D3(BJ)": -83.8, "PBE0-D3(BJ)": -88.4, "r²SCAN-D4": -85.5, "range": "4.6 kJ/mol, 5% of their mean size", "signs": "agree"}, "of_which_zero_point_kJ_mol": 2.4, "reaction_entropy_at_298_K_J_mol_K": 7.6, "ωB97M-V_reaction_free_energy_at_1_bar_kJ_mol": {"100 °C": -89.1, "200 °C": -90.0, "300 °C": -90.9, "400 °C": -91.9}, "paths": [{"whole_spin": "doublet", "tries": 100, "path": "The lowest found. A lower one may exist.", "stages": [{"no_barrier": "On the potential the free reactants can fall together into an intermediate with both the old and the new bonds with no barrier. ωB97X-D3(BJ) single points at 21 places on that approach, from -23 to -241 kJ/mol over those molecules in their lowest spins, show none over 4 kJ/mol, though one between two of them wouldn't show, and that functional and basis tend to bind more than ωB97M-V does."}, {"no_barrier": "On the potential the free products can fall together into an intermediate with both the old and the new bonds with no barrier. ωB97X-D3(BJ) single points at 18 places on that approach, from +5 to -151 kJ/mol over those molecules in their lowest spins, show none over 4 kJ/mol, though one between two of them wouldn't show, and that functional and basis tend to bind more than ωB97M-V does."}], "lowest_complexes_found": [{"what": "the products' complex", "enthalpy_over_the_free_reactants_at_298_K_kJ_mol": {"ωB97M-V": -284.1, "PW6B95-D3(BJ)": -275.3, "PBE0-D3(BJ)": -280.1, "r²SCAN-D4": -267.2, "range": "16.9 kJ/mol, 6% of their mean size", "signs": "agree"}, "entropy_at_298_K_J_mol_K": -232.2, "parting": ["Mo–Cl 4.71 Å, order 0.00", "Al–N 1.93 Å, order 0.61"], "forming": ["Mo–N 2.15 Å, order 0.61", "Al–Cl 2.13 Å, order 1.16"], "other_bonds_between_the_two": ["Mo–N 2.15 Å, order 0.61"], "charge_on_the_first_reactants_atoms_e": -0.21, "spin_on_them": 0.94}, {"what": "an intermediate with both the old and the new bonds", "enthalpy_over_the_free_reactants_at_298_K_kJ_mol": {"ωB97M-V": -197.9, "PW6B95-D3(BJ)": -193.3, "PBE0-D3(BJ)": -196.4, "r²SCAN-D4": -185.9, "range": "12.0 kJ/mol, 6% of their mean size", "signs": "agree"}, "entropy_at_298_K_J_mol_K": -205.7, "parting": ["Mo–Cl 2.47 Å, order 0.68", "Al–N 1.96 Å, order 0.57"], "forming": ["Mo–N 2.11 Å, order 0.65", "Al–Cl 2.28 Å, order 0.61"], "charge_on_the_first_reactants_atoms_e": -0.06, "spin_on_them": 0.96}, {"what": "the reactants' complex", "enthalpy_over_the_free_reactants_at_298_K_kJ_mol": {"ωB97M-V": -175.0, "PW6B95-D3(BJ)": -182.6, "PBE0-D3(BJ)": -175.1, "r²SCAN-D4": -177.6, "range": "7.6 kJ/mol, 4% of their mean size", "signs": "agree"}, "entropy_at_298_K_J_mol_K": -229.6, "parting": ["Mo–Cl 2.31 Å, order 1.10", "Al–N 1.88 Å, order 0.71"], "forming": ["Mo–N 2.32 Å, order 0.49", "Al–Cl 3.99 Å, order 0.00"], "other_bonds_between_the_two": ["Mo–N 2.32 Å, order 0.48", "O–Al 1.89 Å, order 0.65"], "charge_on_the_first_reactants_atoms_e": -0.21, "spin_on_them": 0.96}]}], "rates": {"no_saddle": "The methods enter only by the reaction's free energy, so their agreement says nothing of the rate's error.", "°C": [100, 200, 300, 400], "log10_rate_constant_cm3_per_molecule_and_s": {"hard spheres": [-9.6, -9.6, -9.5, -9.5]}, "ωB97M-V_log10_chance_per_collision": [0.0, 0.0, 0.0, 0.0], "ωB97M-V_limited_at_300_°C_by": "the reactants' meeting, so this is only a ceiling, and the need to line up can make the real rate far lower"}, "doubts": ["Some of these results are doubtful; see the notes after them."], "notes_on_the_results": {"doubts": ["At 100 °C and 1 bar a complex's free energy in ωB97M-V is 109 kJ/mol under both the free reactants' and the products'. So once collisions have cooled it the pair can be held there, and the products may come far more slowly than this rate, which counts only free reactants."]}, "run_times": ["search over shapes, conformers and spins, with the learned potential OrbMol-v2, 3 runs (5 to 20 atoms): 16 to 57 s each on 4 vCPUs (AMD EPYC).", "ωB97X-D3(BJ) relaxations and vibrations, and single points in four functionals, in PySCF, 2 runs (5 to 28 atoms): 859 to 1,302 s each on 16 vCPUs (AMD EPYC).", "search over shapes, conformers and spins, with the learned potential OrbMol-v2 (28 atoms): 123 s on 16 vCPUs (AMD EPYC).", "ωB97X-D3(BJ) relaxations and vibrations, and single points in four functionals, in PySCF, 2 runs (13 to 20 atoms): 1,005 to 1,696 s each on 8 vCPUs (AMD EPYC).", "search for a reaction's path, with the learned potential OrbMol-v2 (33 atoms): 1,694 s on 16 vCPUs (AMD EPYC).", "ωB97X-D3(BJ) single points along a path, in PySCF, 2 runs (33 atoms): 4,028 to 5,016 s each on 32 vCPUs (AMD EPYC).", "ωB97X-D3(BJ) relaxation of a complex, its vibrations, and single points in four functionals, in PySCF, 3 runs (33 atoms): 5,727 to 15,557 s each on 32 vCPUs (AMD EPYC)."]}